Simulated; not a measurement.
{"formula": "Zr5Ge2Te", "space_group": "I4/mcm", "property": "Bader charges", "method": {"name": "r²SCAN, with Bader's analysis of the density", "program": "our DFT code", "known_error": "In our tests on over 100 crystals, our DFT code's and VASP's mean charges of an element differed by 0.01 e in the median, and by about 0.3 e at most, in perchlorates, where our DFT code's match a calculation with all the electrons."}, "notes": ["A Bader charge is not an oxidation state: in a salt it's usually smaller, and in an alloy it also counts how the atoms share the space.", "Our own script averages the atoms' charges, and gives any maximum of the density on a bond between two like atoms of a non-metal or metalloid to those atoms.", "Electrons between the atoms, as in an electride, count as an atom's unless the density has a maximum there.", "The values leave out spin–orbit coupling."], "values": {"mean_charges_e": {"Zr": 1.02, "Ge": -1.7, "Te": -1.7}, "mean_basin_volumes_Å3": {"Zr": 17.6, "Ge": 22.9, "Te": 30.3}}, "structure": {"cell": {"a": 7.113, "c": 12.969}, "sites": [["Zr", "4c", 0, 0, 0], ["Zr", "16l", 0.1608, 0.6608, 0.1461], ["Ge", "8h", 0.3627, 0.8627, 0], ["Te", "4a", 0, 0, 0.25]], "relaxed_in": "r²SCAN", "starting_structure": "a guess, made by putting other elements into another crystal's structure, and relaxing or resizing it with learned potentials"}, "ground_state": {"method": "r²SCAN", "program": "our DFT code", "energy_above_hull_meV_per_atom": 0, "magnetic_order": "none"}, "run_times": {"this_property": ["Our DFT code, r²SCAN single point with Bader charges (16 atoms, 288 k-points): 46 s on 4 vCPUs (AMD EPYC)."]}}